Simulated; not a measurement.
{"material": "I4/mmm Li₂CN₂(101) on F-43m GaAs(110)", "family": "junctions of semiconductors and insulators", "design": {"substrate": "GaAs", "film": "Li2CN2", "fit": 1}, "method": "One abrupt interface between two stoichiometric slabs in vacuum, at 0 K, with the film strained to the substrate. Indices are on the axes of each space group's standard setting. Each crystal was relaxed beforehand in r²SCAN+rVV10 in VASP. The learned potential PET-MAD ranked its faces and endings, and with D3 chose the arrangement, and but for magnetic metals and some other magnets set the film's thinning and inner displacements and each slab's far face, which DFT holds as they are. r²SCAN+rVV10 in our DFT code (PAW, 480 eV, dipole correction) relaxed up to 6 Å on each side of the interface, and the same atoms of each slab alone, for up to three pairs of endings. The values are those of the pair with the highest work of separation less the cost of its two cuts, which is the potential's less what the bare slabs gain in DFT. Band edges are those of the unstrained bulk crystals in HSE06, plus any spin–orbit shift from r²SCAN in VASP, lined up by the atoms' potentials in each slab's middle, and followed to the interface along any field there.", "check_against_measurements": {"summary": "The valence offsets were compared with published measurements on 103 pairs, whatever face was measured, and the conduction offsets on 40, many of them derived from measured gaps. They were 0.91 and 0.93 eV off (root mean square). Half of the valence offsets were within 0.38 eV, but 19 missed by over 1 eV, and the worst by 3.9 eV. Sorted afterwards, those with a face that is said to be made neutral by a partly filled plane, or with a warning of a field, did no better than predicting no change, and those with a gap of over 6 eV were about 1.2 eV off. The work and the dipole are unchecked. About a fifth of the library was added after this comparison: most of its magnets, ordered alloys and semimetals, every crystal of over 24 atoms, and those with Pr, Nd or a noble gas.", "properties": {"valence offset": {"bar": "missed, with a mean error in a change of 0.92 eV, against a bar of 0.35 and 1.76 for predicting no change", "least_change_taken_as_resolved": "0.95 eV"}, "conduction offset": {"bar": "missed, with a mean error in a change of 0.70 eV, against a bar of 0.35 and 1.42 for predicting no change", "least_change_taken_as_resolved": "0.95 eV"}}}, "known_limit": "Our DFT code often warns that a k-mesh, which is shifted off Γ, lacks the crystal's symmetry. For 107 bulk crystals with that warning, the HSE06 gaps were within 0.1 eV of VASP's. Its effect on the slabs is untested.", "warnings": ["Nothing tests how far the two crystals would react in time, or whether this interface could be grown. Other faces, endings or oxygen contents can give very different values."], "substrate": {"formula": "GaAs", "space_group": "F-43m", "lattice_lengths_A": [5.65, 5.65, 5.65], "face": "(110)", "cells_in_the_ending": 1, "outer_planes_before_relaxing": "GaAs, GaAs at 2.0 Å", "on_the_relaxed_bare_face": "each element's outermost atom lies at a depth of 0.0 Å for As and 0.7 Å for Ga", "hse06_gap_eV": 1.31, "r2scan_rvv10_gap_without_spin_orbit_coupling_eV": 1.02, "spin_orbit_coupling_included": true, "bare_ionisation_energy_eV": 5.17, "bare_electron_affinity_eV": 3.86}, "film": {"formula": "Li2CN2", "space_group": "I4/mmm", "lattice_lengths_A": [3.635, 3.635, 8.727], "face": "(101)", "cells_in_the_ending": 1, "outer_planes_before_relaxing": "Li, N at 0.4 Å, C at 0.8 Å, N at 1.3 Å", "on_the_relaxed_bare_face": "each element's outermost atom lies at a depth of 0.0 Å for Li, 0.4 Å for N and 0.7 Å for C", "note": "The lattice lengths are the unstrained crystal's, and the bare levels the strained film's.", "hse06_gap_eV": 4.92, "r2scan_rvv10_gap_without_spin_orbit_coupling_eV": 3.94, "spin_orbit_coupling_included": false, "bare_ionisation_energy_eV": 4.98, "bare_electron_affinity_eV": 0.06}, "fit": "4 cells of Li₂CN₂(101) on 3 of GaAs(110), with [010] along [1-1-2], in 67.7 Å² and 192 atoms; the film is strained by +3.5% and −4.8% in the plane and +0.0% along its normal", "values": {"valence_offset_eV": -1.18, "conduction_offset_eV": 2.44, "work_of_separation_J_per_m2": 0.33, "shortest_distance_across_A": 2.03, "interface_dipole_eV": -1.36, "alignment": "straddling (type I), with the lower conduction edge in GaAs and the higher valence edge in GaAs"}, "standard_errors": {}, "definitions": {"valence_offset_eV": "The film's valence edge less the substrate's.", "conduction_offset_eV": "The film's conduction edge less the substrate's.", "work_of_separation_J_per_m2": "The energy to part the interface into two relaxed slabs, with the film still strained.", "shortest_distance_across_A": "The shortest distance between an atom of the substrate and one of the film.", "interface_dipole_eV": "How far joining raises the film's levels against the substrate's, from where a common vacuum level puts them."}, "search": ["the learned potential PET-MAD, with D3's dispersion, relaxed 32 placings, and has a work of separation of 0.31 J/m² for this one", "GaAs ends, before relaxing and in one cell of its face, in GaAs, GaAs at 2.0 Å", "Li₂CN₂ ends, before relaxing and in one cell of its face, in Li, N at 0.4 Å, C at 0.8 Å, N at 1.3 Å"], "other_endings": [], "bonding": "shortest distance across 2.03 Å (N–Ga, the film's atom first); contacts within 1.17 times their covalent radii and 0.7 Å of both atoms' shortest: N–Ga 1.5 per nm² at 2.03 Å, Li–As 3.0 per nm² at 2.62–2.63 Å", "structure": {"cell_A": [[3.995, 5.65, 0.0], [-7.99, 5.65, 0.0], [0.0, 0.0, 56.0]], "symbols": "Ga As Ga As Ga As Ga As Ga As Ga As Ga As Ga As Ga As Ga As Ga As Ga As Ga As Ga As Ga As Ga As Ga As Ga As Ga As Ga As Ga As Ga As Ga As Ga As Ga As Ga As Ga As Ga As Ga As Ga As Ga As Ga As Ga As Ga As Ga As Ga As Li N C N Li Li N C N Li Li N C N Li Li N C N Li Li N C N Li Li N C N Li Li N C N Li Li N C N Li Li N C N Li Li N C N Li Li N C N Li Li N C N Li Li N C N Li Li N C N Li Li N C N Li Li N C N Li Li N C N Li Li N C N Li Li N C N Li Li N C N Li Li N C N Li Li N C N Li Li N C N Li Li N C N Li", "substrate_atoms": 72, "positions_from_the_learned_potential_A": [[-2.0, 8.07, 7.17], [-4.0, 6.88, 6.5], [-4.0, 5.66, 8.66], [-6.0, 4.25, 8.76], [-2.0, 8.46, 10.75], [-4.0, 7.04, 10.72], [-3.99, 5.65, 12.74], [-5.99, 4.24, 12.74], [-2.0, 8.47, 14.73], [-3.99, 7.06, 14.73], [-3.99, 5.65, 16.73], [-5.99, 4.24, 16.73], [-2.0, 8.47, 18.73], [-3.99, 7.06, 18.73], [-3.99, 5.65, 20.73], [-5.99, 4.24, 20.73], [-2.0, 8.47, 22.72], [-3.99, 7.06, 22.72], [-4.0, 5.67, 24.77], [-2.0, 9.88, 24.72], [-2.04, 8.49, 26.74], [-3.99, 7.01, 26.85], [-4.0, 5.46, 28.85], [-2.07, 9.72, 28.83], [-6.0, 8.07, 7.17], [-0.01, 1.23, 6.5], [-0.0, 0.01, 8.66], [1.99, 4.25, 8.76], [-5.99, 8.46, 10.75], [-0.0, 1.39, 10.72], [-7.99, 5.65, 12.74], [2.0, 4.24, 12.74], [2.0, 2.82, 14.73], [0.0, 1.41, 14.73], [0.0, 0.0, 16.73], [2.0, 4.24, 16.73], [2.0, 2.82, 18.73], [0.0, 1.41, 18.73], [-7.99, 5.65, 20.73], [2.0, 4.24, 20.73], [2.0, 2.82, 22.72], [0.0, 1.41, 22.72], [-3.99, 11.29, 24.69], [2.01, 4.22, 24.72], [-5.94, 8.48, 26.76], [-0.0, 1.47, 26.65], [-4.02, 10.97, 28.22], [1.99, 4.11, 28.87], [-2.0, 2.42, 7.17], [-0.01, 6.88, 6.5], [-0.0, 5.66, 8.66], [-2.0, 4.25, 8.76], [-2.0, 2.81, 10.75], [-0.0, 7.04, 10.72], [0.0, 5.65, 12.74], [-2.0, 4.24, 12.74], [-2.0, 2.82, 14.73], [0.0, 7.06, 14.73], [0.0, 5.65, 16.73], [-2.0, 4.24, 16.73], [-2.0, 2.82, 18.73], [0.0, 7.06, 18.73], [0.0, 5.65, 20.73], [-2.0, 4.24, 20.73], [-2.0, 2.82, 22.72], [0.0, 7.06, 22.72], [0.01, 5.64, 24.69], [-2.01, 4.24, 24.72], [-2.0, 2.87, 26.74], [-0.01, 7.11, 26.67], [-0.02, 5.27, 28.21], [-1.97, 4.05, 28.87], [-0.82, 1.61, 49.5], [1.49, 6.33, 49.11], [0.54, 7.0, 48.75], [-0.42, 7.68, 48.36], [-4.17, 3.97, 47.89], [-0.42, 7.67, 46.28], [-4.2, 3.99, 45.82], [1.84, 6.06, 45.4], [0.9, 6.71, 44.97], [-2.88, 3.08, 44.57], [0.79, 6.87, 42.92], [-2.98, 3.24, 42.52], [-3.95, 3.85, 42.07], [2.08, 5.88, 41.62], [-1.7, 2.25, 41.21], [1.97, 6.03, 39.57], [-1.8, 2.4, 39.16], [-2.77, 3.02, 38.71], [-3.73, 3.63, 38.26], [-0.52, 1.41, 37.86], [-3.84, 3.78, 36.21], [-0.63, 1.52, 35.78], [-1.56, 2.2, 35.35], [-2.48, 2.89, 34.92], [-0.25, 7.6, 34.48], [-2.45, 2.9, 32.81], [-0.12, 7.5, 32.41], [-3.25, 5.53, 31.59], [-1.06, 1.8, 31.81], [1.27, 6.48, 31.43], [-1.82, 8.67, 49.5], [-3.51, 7.74, 49.11], [-4.46, 8.41, 48.75], [-5.41, 9.09, 48.36], [2.82, 5.39, 47.89], [-5.41, 9.08, 46.28], [2.79, 5.41, 45.82], [-3.15, 7.47, 45.4], [-4.1, 8.12, 44.97], [-3.88, 10.15, 44.57], [-4.2, 8.28, 42.92], [-3.98, 10.3, 42.52], [3.04, 5.26, 42.07], [-2.92, 7.29, 41.62], [-2.7, 9.31, 41.21], [-3.02, 7.44, 39.57], [-2.8, 9.47, 39.16], [-3.77, 10.08, 38.71], [3.26, 5.04, 38.26], [-1.52, 8.47, 37.86], [3.16, 5.2, 36.21], [-1.61, 8.56, 35.8], [-2.56, 9.23, 35.42], [-3.5, 9.91, 35.04], [-5.27, 9.05, 34.53], [-3.45, 9.84, 33.01], [-5.15, 8.98, 32.44], [-0.09, 1.13, 32.12], [-2.11, 8.87, 32.04], [-3.74, 8.23, 31.05], [1.18, 4.43, 49.5], [-0.51, 3.51, 49.11], [-1.46, 4.18, 48.75], [-2.42, 4.85, 48.36], [-2.18, 6.8, 47.89], [-2.41, 4.85, 46.28], [-2.21, 6.82, 45.82], [-0.15, 3.24, 45.4], [-1.1, 3.89, 44.97], [-0.89, 5.91, 44.57], [-1.2, 4.04, 42.92], [-0.99, 6.06, 42.52], [-1.95, 6.68, 42.07], [0.08, 3.05, 41.62], [0.29, 5.07, 41.21], [-0.02, 3.21, 39.57], [0.2, 5.23, 39.16], [-0.77, 5.84, 38.71], [-1.74, 6.45, 38.26], [1.48, 4.24, 37.86], [-1.84, 6.61, 36.21], [1.35, 4.34, 35.79], [0.4, 4.99, 35.37], [-0.56, 5.63, 34.95], [-2.37, 4.86, 34.48], [-0.59, 5.6, 32.86], [-2.54, 4.99, 32.4], [-1.12, 8.19, 32.21], [0.82, 4.61, 31.91], [-0.49, 3.47, 30.96], [-3.81, 5.84, 49.5], [-5.5, 4.92, 49.11], [-6.46, 5.59, 48.75], [-7.41, 6.26, 48.36], [0.82, 2.56, 47.89], [-7.41, 6.26, 46.28], [0.79, 2.58, 45.82], [-5.15, 4.65, 45.4], [-6.1, 5.3, 44.97], [-5.88, 7.32, 44.57], [-6.2, 5.45, 42.92], [-5.98, 7.48, 42.52], [1.04, 2.44, 42.07], [-4.91, 4.46, 41.62], [-4.7, 6.49, 41.21], [-5.02, 4.62, 39.57], [-4.8, 6.64, 39.16], [-5.76, 7.25, 38.71], [1.26, 2.22, 38.26], [-3.52, 5.65, 37.86], [1.16, 2.37, 36.21], [-3.64, 5.75, 35.83], [-4.57, 6.42, 35.4], [-5.49, 7.09, 34.95], [-7.26, 6.2, 34.52], [-5.47, 7.1, 32.89], [-7.1, 6.1, 32.43], [1.82, 3.97, 32.18], [-4.02, 6.12, 30.78], [-5.87, 5.03, 31.25]], "relaxed_positions_A": [[-2.0, 8.07, 7.17], [-4.0, 6.88, 6.5], [-4.0, 5.66, 8.66], [-6.0, 4.25, 8.76], [-2.0, 8.46, 10.75], [-4.0, 7.04, 10.72], [-3.99, 5.65, 12.74], [-5.99, 4.24, 12.74], [-2.0, 8.47, 14.73], [-3.99, 7.06, 14.73], [-3.99, 5.65, 16.73], [-5.99, 4.24, 16.73], [-2.0, 8.47, 18.73], [-3.99, 7.06, 18.73], [-3.99, 5.65, 20.73], [-5.99, 4.24, 20.73], [-2.0, 8.47, 22.72], [-3.99, 7.06, 22.72], [-4.01, 5.67, 24.77], [-2.0, 9.87, 24.72], [-2.05, 8.48, 26.74], [-3.99, 6.99, 26.85], [-3.99, 5.45, 28.85], [-2.06, 9.71, 28.83], [-6.0, 8.07, 7.17], [-0.01, 1.23, 6.5], [-0.0, 0.01, 8.66], [1.99, 4.25, 8.76], [-5.99, 8.46, 10.75], [-0.0, 1.39, 10.72], [-7.99, 5.65, 12.74], [2.0, 4.24, 12.74], [2.0, 2.82, 14.73], [0.0, 1.41, 14.73], [0.0, 0.0, 16.73], [2.0, 4.24, 16.73], [2.0, 2.82, 18.73], [0.0, 1.41, 18.73], [-7.99, 5.65, 20.73], [2.0, 4.24, 20.73], [2.0, 2.82, 22.72], [0.0, 1.41, 22.72], [-3.99, 11.29, 24.69], [2.01, 4.22, 24.73], [-5.93, 8.48, 26.76], [0.01, 1.47, 26.66], [-4.01, 10.95, 28.22], [2.0, 4.1, 28.87], [-2.0, 2.42, 7.17], [-0.01, 6.88, 6.5], [-0.0, 5.66, 8.66], [-2.0, 4.25, 8.76], [-2.0, 2.81, 10.75], [-0.0, 7.04, 10.72], [0.0, 5.65, 12.74], [-2.0, 4.24, 12.74], [-2.0, 2.82, 14.73], [0.0, 7.06, 14.73], [0.0, 5.65, 16.73], [-2.0, 4.24, 16.73], [-2.0, 2.82, 18.73], [0.0, 7.06, 18.73], [0.0, 5.65, 20.73], [-2.0, 4.24, 20.73], [-2.0, 2.82, 22.72], [0.0, 7.06, 22.72], [0.0, 5.64, 24.7], [-2.01, 4.24, 24.72], [-2.0, 2.87, 26.74], [-0.01, 7.11, 26.68], [-0.0, 5.27, 28.21], [-1.97, 4.05, 28.86], [-0.83, 1.62, 49.49], [1.48, 6.34, 49.11], [0.53, 7.01, 48.74], [-0.43, 7.69, 48.36], [-4.18, 3.98, 47.88], [-0.43, 7.68, 46.27], [-4.21, 4.0, 45.82], [1.83, 6.07, 45.39], [0.89, 6.72, 44.96], [-2.89, 3.09, 44.56], [0.78, 6.88, 42.92], [-2.99, 3.25, 42.51], [-3.96, 3.86, 42.06], [2.07, 5.89, 41.61], [-1.71, 2.26, 41.21], [1.97, 6.04, 39.56], [-1.81, 2.41, 39.16], [-2.78, 3.03, 38.71], [-3.74, 3.64, 38.25], [-0.53, 1.42, 37.85], [-3.84, 3.8, 36.21], [-0.63, 1.52, 35.77], [-1.56, 2.21, 35.34], [-2.48, 2.89, 34.92], [-0.23, 7.59, 34.49], [-2.44, 2.89, 32.83], [-0.12, 7.5, 32.38], [-3.23, 5.52, 31.59], [-1.07, 1.8, 31.81], [1.26, 6.48, 31.42], [-1.83, 8.68, 49.49], [-3.52, 7.75, 49.11], [-4.47, 8.43, 48.74], [-5.42, 9.1, 48.36], [2.81, 5.4, 47.88], [-5.42, 9.1, 46.27], [2.78, 5.42, 45.82], [-3.16, 7.48, 45.39], [-4.11, 8.14, 44.96], [-3.89, 10.16, 44.56], [-4.21, 8.29, 42.92], [-3.99, 10.31, 42.51], [3.03, 5.28, 42.06], [-2.93, 7.3, 41.61], [-2.71, 9.32, 41.21], [-3.03, 7.46, 39.56], [-2.81, 9.48, 39.16], [-3.78, 10.09, 38.71], [3.25, 5.05, 38.25], [-1.53, 8.49, 37.85], [3.15, 5.21, 36.21], [-1.6, 8.56, 35.78], [-2.56, 9.23, 35.41], [-3.51, 9.91, 35.03], [-5.28, 9.06, 34.53], [-3.45, 9.85, 33.01], [-5.16, 8.99, 32.42], [-0.09, 1.13, 32.11], [-2.12, 8.87, 32.04], [-3.74, 8.22, 31.04], [1.17, 4.44, 49.49], [-0.52, 3.52, 49.11], [-1.47, 4.19, 48.74], [-2.43, 4.86, 48.36], [-2.18, 6.81, 47.88], [-2.42, 4.86, 46.27], [-2.22, 6.83, 45.82], [-0.16, 3.25, 45.39], [-1.11, 3.9, 44.96], [-0.9, 5.92, 44.56], [-1.21, 4.05, 42.92], [-0.99, 6.07, 42.51], [-1.96, 6.69, 42.06], [0.07, 3.06, 41.61], [0.29, 5.08, 41.21], [-0.03, 3.22, 39.56], [0.19, 5.24, 39.16], [-0.78, 5.85, 38.71], [-1.74, 6.46, 38.25], [1.47, 4.25, 37.85], [-1.85, 6.62, 36.21], [1.35, 4.34, 35.77], [0.4, 4.99, 35.36], [-0.56, 5.64, 34.94], [-2.36, 4.85, 34.49], [-0.59, 5.6, 32.87], [-2.52, 4.98, 32.39], [-1.13, 8.19, 32.2], [0.8, 4.61, 31.9], [-0.52, 3.48, 30.97], [-3.82, 5.85, 49.49], [-5.51, 4.93, 49.11], [-6.46, 5.6, 48.74], [-7.42, 6.27, 48.36], [0.81, 2.57, 47.88], [-7.42, 6.27, 46.27], [0.78, 2.59, 45.82], [-5.16, 4.66, 45.39], [-6.1, 5.31, 44.96], [-5.89, 7.33, 44.56], [-6.21, 5.47, 42.92], [-5.99, 7.49, 42.51], [1.04, 2.45, 42.06], [-4.92, 4.48, 41.61], [-4.71, 6.5, 41.21], [-5.03, 4.63, 39.56], [-4.81, 6.65, 39.16], [-5.77, 7.26, 38.71], [1.25, 2.23, 38.25], [-3.53, 5.66, 37.85], [1.15, 2.38, 36.21], [-3.64, 5.75, 35.81], [-4.57, 6.43, 35.38], [-5.5, 7.1, 34.94], [-7.26, 6.21, 34.53], [-5.47, 7.11, 32.89], [-7.1, 6.11, 32.42], [1.81, 3.97, 32.16], [-4.01, 6.1, 30.78], [-5.85, 5.04, 31.27]], "largest_force_eV_per_A": 0.079}, "run_times": ["structure search with the learned potential PET-MAD and D3 (192 atoms): 512 s on 16 vCPUs (AMD EPYC).", "r²SCAN+rVV10 potentials and edges of a bulk crystal in our DFT code, 2 runs (2 to 5 atoms): 3 to 9 s each on 16 vCPUs (AMD EPYC, Intel Xeon).", "HSE06 band edges of a bulk crystal in our DFT code, 2 runs (2 to 5 atoms): 5 to 11 s each on 16 vCPUs (AMD EPYC, Intel Xeon).", "r²SCAN+rVV10 relaxation of a slab in our DFT code, 3 runs (72 to 192 atoms): 29 to 197 s each on 16 vCPUs (AMD EPYC).", "r²SCAN+rVV10 single point of a slab in our DFT code, 3 runs (72 to 192 atoms): 24 to 330 s each on 16 vCPUs (AMD EPYC, Intel Xeon)."]}